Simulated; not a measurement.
{"formula": "Ru3Al2Si3", "space_group": "P-1", "property": "effective masses", "method": {"name": "r²SCAN without spin–orbit coupling or phonons, as the bare bands' conductivity masses, averaged over each edge's carriers at 300 K", "program": "The DFT code and BoltzTraP2 26.3.1", "known_error": "We have no test on the edges of a gap that may lie between d levels, whose masses depend strongly on the functional."}, "notes": ["A carrier's mass is the harmonic mean over directions.", "The distance to the next band is the least at one k-point, among the states within 0.1 eV of the edge.", "Coordinates of k are in the reciprocal axes of the conventional cell.", "The remaining notes are on the crystal's structure and ground state.", "In an intermetallic compound, boride, carbide or silicide of a transition metal, the gap in r²SCAN can be too wide as well as too narrow."], "caution": "Some of these results are doubtful; see the notes after them.", "values": {"electron_mass_mₑ": 0.64, "electron_masses_by_direction_mₑ": {"at 6° from [1−10]": 0.27, "at 9° from the normal to the ab plane": 1.5, "at 20° from [110]": 3.8}, "electron_density_of_states_mass_mₑ": 1.1, "effective_density_of_conduction_states_at_300_K_per_cm3": 2.9e+19, "conduction_bottom_at": "zone-boundary point k = (0, 0.5, 0)", "distance_to_the_next_conduction_band_eV": 0.44, "hole_mass_mₑ": 0.2, "hole_masses_by_direction_mₑ": {"at 19° from [1−10]": 0.1, "at 11° from c": 0.33, "at 15° from the normal to the bc plane": 0.56}, "hole_density_of_states_mass_mₑ": 0.24, "effective_density_of_valence_states_at_300_K_per_cm3": 2.9e+18, "valence_top_at": "zone-boundary point k = (0, 0.5, 0)", "distance_to_the_next_valence_band_eV": 0.87}, "structure": {"cell": {"a": 4.756, "b": 6.635, "c": 7.817, "alpha": 102.7, "beta": 106.35, "gamma": 100.59}, "sites": [["Ru", "2i", 0.0399, 0.2886, 0.4217], ["Ru", "2i", 0.1372, 0.32, 0.0571], ["Ru", "2i", 0.3683, 0.0269, 0.2343], ["Al", "2i", 0.048, 0.643, 0.2681], ["Al", "2i", 0.4219, 0.6749, 0.0592], ["Si", "2i", 0.1891, 0.9771, 0.8884], ["Si", "2i", 0.2657, 0.0253, 0.5227], ["Si", "2i", 0.4589, 0.5848, 0.6484]], "relaxed_in": "r²SCAN", "starting_structure": "a guess, made by putting other elements into another crystal's structure, and relaxing or resizing it with learned potentials"}, "ground_state": {"method": "r²SCAN", "program": "dft", "energy_above_hull_meV_per_atom": 0, "magnetic_order": "none"}, "notes_on_the_results": {"notes": ["The gap of these bands, 0.19 eV, is well under HSE06's with spin–orbit coupling, 0.60, but HSE06 can overstate the gaps of such compounds, so either may be the nearer."]}, "run_times": {"this_property": ["r²SCAN single point with band energies, 5 runs (16 atoms, 120 k-points): from 11 s (bands at 136 k-points) to 19 s (bands at 282 k-points) on 16 vCPUs (AMD EPYC), summing to 70 s.", "BoltzTraP2, band interpolation and Boltzmann transport (16 atoms, 4 bands, 648 irreducible k-points): 12 s on 4 vCPUs (AMD EPYC).", "Together these used 19 vCPU-minutes."]}}